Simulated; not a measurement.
{"property": "segregation of a dopant, solute or vacancy to a planar fault", "host": "GaN", "host_structure": "wurtzite", "fault": "prismatic stacking fault on (1 1 -2 0), with a shift of 1/2[1 -1 0 1]", "guest": "Cd on a site of Ga, at a charge of −1", "series": ["Guests on sites of Ga at the prismatic stacking fault on (1 1 -2 0), with a shift of 1/2[1 -1 0 1] in wurtzite GaN"], "definition": "A segregation energy is that of the cell with the guest at a site, less that with it at the reference, 12.0 Å from the fault's middle. A negative one means that the fault binds the guest. The cell has a uniform background of opposite charge, and no free carriers. The record is for this charge alone, which needn't be the stable one.", "method": "r²SCAN, with plane waves and PAW, in a fixed periodic cell of 240 sites, in which the faults lie 24 Å apart and the guest 10.4 Å from its images. The learned potential PET-MAD, which knows no charge, relaxed 24 starts, with the guest or its neighbours pushed off each site. r²SCAN relaxed every atom, from each ideal site, shaken and without symmetry. The plane waves faded out smoothly about a cutoff of 510 eV, with Gaussian smearing of 0.01 eV, and energies are taken to zero width. The k-mesh was 2×2×1, shifted off Γ. The DFT code's search for lower electronic states ran on each final structure, and included magnetic ones. HSE06 and PBEsol repeated the main sites as single points on r²SCAN's structures, at 480 and 480 eV. The structures were scaled by 1.000 for PBEsol, which brings the pure host to that functional's own volume. There is no spin–orbit coupling, and no vibration or temperature. Neighbours are listed out to 2.37 Å, or to 1.22 times the nearest one's distance if that is more.", "known_errors": "No segregation energy has been checked against a measurement. Wider or longer cells moved ten guests' energies by 0.003 eV (3%) on average, and at most by 0.019. A search with about three times the starts, and harder shakes, changed one of 32 cases drawn at random by over 0.01 eV: an interstitial H, by 0.08. None of those guests had a lone pair.", "segregation_energy_on_the_site_nearest_the_fault's_middle_eV": {"r2SCAN": -0.323, "HSE06": -0.284, "PBEsol": -0.273}, "agreement": "The methods agree on the sign. They span 0.05, or 17% of their mean size.", "sites": [{"height_ang": 0.92, "segregation_energy_eV": {"r2SCAN": -0.323, "HSE06": -0.284, "PBEsol": -0.273}, "r2SCAN": {"without_the_guest": {"neighbours_ang": "1 N at 1.914, 1 N at 1.942, 1 N at 1.960, 1 N at 2.017", "bader_charge_e": 1.65}, "neighbours_ang": "1 N at 2.121, 1 N at 2.158, 1 N at 2.190, 1 N at 2.447", "move_off_the_site_ang": 0.22, "bader_charge_e": 1.0, "gap_on_a_mesh_that_misses_the_band_edges_eV": 2.68}}, {"height_ang": 2.47, "segregation_energy_eV": {"r2SCAN": 0.327, "HSE06": 0.323, "PBEsol": 0.298}, "r2SCAN": {"without_the_guest": {"neighbours_ang": "1 N at 1.902, 1 N at 1.936, 1 N at 1.945, 1 N at 1.954", "bader_charge_e": 1.68}, "neighbours_ang": "1 N at 2.124, 1 N at 2.164, 1 N at 2.170, 1 N at 2.187", "move_off_the_site_ang": 0.06, "bader_charge_e": 1.02, "gap_on_a_mesh_that_misses_the_band_edges_eV": 2.7}}, {"height_ang": 4.07, "segregation_energy_eV": {"r2SCAN": -0.014}, "r2SCAN": {"without_the_guest": {"neighbours_ang": "2 N at 1.945, 2 N at 1.950", "bader_charge_e": 1.67}, "neighbours_ang": "3 N at 2.180, 1 N at 2.187", "move_off_the_site_ang": 0.01, "bader_charge_e": 1.01, "gap_on_a_mesh_that_misses_the_band_edges_eV": 2.85}}, {"height_ang": 5.66, "segregation_energy_eV": {"r2SCAN": 0.013}, "r2SCAN": {"without_the_guest": {"neighbours_ang": "3 N at 1.945, 1 N at 1.954", "bader_charge_e": 1.67}, "neighbours_ang": "4 N at 2.182", "move_off_the_site_ang": 0.0, "bader_charge_e": 1.01, "gap_on_a_mesh_that_misses_the_band_edges_eV": 2.9}}, {"height_ang": -10.44, "segregation_energy_eV": {"r2SCAN": -0.002}, "r2SCAN": {"without_the_guest": {"neighbours_ang": "3 N at 1.946, 1 N at 1.953", "bader_charge_e": 1.67}, "neighbours_ang": "4 N at 2.182", "move_off_the_site_ang": 0.01, "bader_charge_e": 1.01, "gap_on_a_mesh_that_misses_the_band_edges_eV": 2.89}}, {"height_ang": 12.03, "role": "the reference", "stands_at_eV": 0.0, "r2SCAN": {"without_the_guest": {"neighbours_ang": "3 N at 1.946, 1 N at 1.953", "bader_charge_e": 1.67}, "neighbours_ang": "4 N at 2.182", "move_off_the_site_ang": 0.01, "bader_charge_e": 1.01, "gap_on_a_mesh_that_misses_the_band_edges_eV": 2.88}}], "clean_fault_r2SCAN": {"energy_mJ_per_m2": 1021, "expansion_along_the_normal_ang": 0.185, "volume_for_each_site_ang3": 11.47}, "perfect_crystal_r2SCAN": {"space_group": "P6_3mc (186)", "unstrained_cell_to_which_the_indices_refer": {"a_ang": 3.184, "b_ang": 3.184, "c_ang": 5.184, "alpha": 90.0, "beta": 90.0, "gamma": 120.0}, "bulk_modulus_at_fixed_shape_and_sites_GPa": 197, "unstrained_gap_eV": 2.37}, "structures_r2SCAN": {"about": "The atoms are those nearest the guest, in Å from it, with z along the fault's normal.", "cell_ang": [[10.369, 0.0, 0.0], [0.0, 11.029, 0.0], [-2.592, 0.0, 24.063]], "at_a_height_of_0.92_ang": ["Cd 0.000 0.000 0.000", "N 0.701 0.806 1.833", "N 0.706 -0.286 -2.019", "N -2.184 -0.155 0.028", "N 0.691 -2.346 -0.055", "Ga -0.014 -2.095 -1.810", "Ga -0.018 2.544 1.650", "Ga 2.586 0.712 1.615", "Ga -2.659 0.720 1.602", "Ga 2.596 -0.251 -1.847", "N 3.207 -0.185 0.036", "Ga -2.648 -0.216 -1.826", "Ga -0.030 -0.226 3.229", "Ga 2.567 -2.122 0.017", "Ga -2.631 -2.057 0.041", "Ga -0.021 -2.997 1.547", "N -1.967 -2.118 -1.814", "N 0.624 3.388 0.054", "Ga -0.022 0.679 -3.426"], "at_the_reference": ["Cd 0.000 0.000 0.000", "N 0.719 -2.059 0.000", "N -2.182 -0.002 0.000", "N 0.719 1.023 1.788", "N 0.719 1.023 -1.788", "Ga -2.623 0.920 1.597", "Ga -2.623 0.920 -1.598", "Ga 2.610 0.929 1.615", "Ga 2.610 0.929 -1.614", "Ga -2.622 -1.847 0.000", "Ga 0.010 2.768 -1.621", "Ga 0.010 2.768 1.620", "Ga 2.610 -1.866 0.000", "Ga 0.009 -2.790 -1.593", "Ga 0.009 -2.790 1.593", "Ga 0.008 0.010 -3.214", "Ga 0.008 0.010 3.214", "N 3.224 -0.002 0.000"]}, "run_times": ["r²SCAN relaxation of the perfect crystal, in the DFT code (4 atoms): 12 s on 8 vCPUs (AMD EPYC).", "a search of a boundary's structures on the learned potential PET-MAD (60 atoms): 46 s on 16 vCPUs (AMD EPYC).", "r²SCAN relaxation of a fault, with single points of it and of the perfect crystal, in the DFT code (60 atoms): 368 s on 16 vCPUs (AMD EPYC).", "a search of a guest's sites and forms on the learned potential PET-MAD (240 atoms): 164 s on 16 vCPUs (AMD EPYC).", "r²SCAN runs of the wide cell without a guest, in the DFT code, 2 runs (240 atoms): 27 to 142 s each on 16 vCPUs (AMD EPYC).", "r²SCAN relaxation and single point of a guest at one site, in the DFT code, 6 runs (240 atoms): 512 to 618 s each on 16 vCPUs (AMD EPYC).", "HSE06 single points on r²SCAN's structures, in the DFT code (240 atoms): 71 s on one H200.", "PBEsol search for the perfect crystal's volume, in the DFT code (4 atoms): 4 s on 8 vCPUs (AMD EPYC).", "PBEsol single points on r²SCAN's structures, in the DFT code, 3 runs (240 atoms): 208 to 218 s each on 16 vCPUs (AMD EPYC)."]}